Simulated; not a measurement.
{"formula": "SrLaSi4N7", "space_group": "P6_3mc", "property": "Bader charges", "method": {"name": "r²SCAN, with Bader's analysis of the density", "program": "our DFT code", "known_error": "In our tests on over 100 crystals, our DFT code's and VASP's mean charges of an element differed by 0.01 e in the median, and by about 0.3 e at most, in perchlorates, where our DFT code's match a calculation with all the electrons."}, "notes": ["Sites are numbered by element in the order of the structure's list, and are given only where an element's atoms differ by 0.05 e or more.", "A Bader charge is not an oxidation state: in a salt it's usually smaller, and in an alloy it also counts how the atoms share the space.", "Our own script averages the atoms' charges, and gives any maximum of the density on a bond between two like atoms of a non-metal or metalloid to those atoms.", "The remaining notes are on the crystal's structure and ground state.", "The gap in r²SCAN is typically 20 to 30% too narrow, by our tests."], "structure": {"cell": {"a": 6.14, "c": 10.067}, "sites": [["Sr", "2b", "1/3", "2/3", 0], ["La", "2b", "1/3", "2/3", 0.363], ["Si", "2a", 0, 0, 0.4424], ["Si", "6c", 0.1744, 0.8256, 0.671], ["N", "2a", 0, 0, 0.253], ["N", "6c", 0.1483, 0.8517, 0.5041], ["N", "6c", 0.4849, 0.5151, 0.717]], "relaxed_in": "r²SCAN", "starting_structure": "a guess, made by putting other elements into another crystal's structure, and relaxing or resizing it with learned potentials"}, "values": {"mean_charges_e": {"Sr": 1.58, "La": 2.05, "Si": 3.12, "N": -2.3}, "charges_of_unlike_sites_e": {"Si1": 3.17, "Si2": 3.11}, "mean_basin_volumes_Å3": {"Sr": 18.2, "La": 17.3, "Si": 3.6, "N": 16.4}}, "ground_state": {"method": "r²SCAN", "program": "our DFT code", "energy_above_hull_meV_per_atom": 115, "magnetic_order": "none"}, "run_times": {"this_property": ["Our DFT code, r²SCAN single point with Bader charges (26 atoms, 144 k-points): 57 s on 4 vCPUs (AMD EPYC)."]}}